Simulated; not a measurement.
{"formula": "CoNbTe2", "space_group": "P3m1", "property": "magnetic ground state among collinear orders", "method": {"name": "r²SCAN+rVV10", "program": "dft", "known_error": "On insulators without a U in our tests, it told rightly whether a magnet has a net moment or is an antiferromagnet in 124 of 135, missed measured ordered moments by 0.4 μB on average, and gave an order to 9 of 22 that really have none. Its competing phases and elements may have used any of our builds. Put on one zero, their energies agreed within 0.13 meV per atom in nine of ten, but about one magnetic run in fifty ended in another state."}, "notes": ["The values leave out spin–orbit coupling.", "Without spin–orbit coupling, a narrow gap in r²SCAN+rVV10 of a compound of Sb, Te, Hg or Tl can be too wide as well as too narrow."], "values": {"magnetic_order": "none", "kind_of_order_is_decided_in_this_method": true, "net_moment_μB_per_formula_unit": 0.0}, "structure": {"cell": {"a": 3.987, "c": 6.887}, "sites": [["Co", "1a", 0, 0, 0], ["Nb", "1b", "1/3", "2/3", 0.1216], ["Te", "1a", 0, 0, 0.3644], ["Te", "1c", "2/3", "1/3", 0.8307]], "relaxed_in": "r²SCAN+rVV10", "starting_structure": "a guess, made by putting other elements into another crystal's structure, and relaxing or resizing it with learned potentials"}, "ground_state": {"method": "r²SCAN+rVV10", "program": "dft", "energy_above_hull_meV_per_atom": 0}, "notes_on_the_results": {"notes": ["No lower state came from starting with parallel or opposed spins."]}}